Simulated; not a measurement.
{"formula": "Ti5WMn6", "space_group": "Cmmm", "property": "magnetocrystalline anisotropy and orbital moments", "method": {"name": "r²SCAN with spin–orbit coupling, in the projected form, by second variation, summed by tetrahedra, without the spins' canting", "program": "dft", "known_error": "On 20 ferromagnetic metals in our tests, given their measured structures and orders, it had the measured easy direction for 16 and the anisotropy constant within a factor of two for 10, but another order can reverse its sign. r²SCAN has no unique form for spins that can tilt. On 60 random magnets with small cells, in the DFT code but with smearing, older PAW data and coarser k-meshes, the spin–orbit part in its multicollinear form, which we trust less, differed from the projected form's by a median of 21%, and had the other sign for 6."}, "notes": ["The anisotropy field is 2K/M, the magnetic hardness is √(K/μ₀M²), and the bound on the energy product is for a coercivity as large as that field.", "With so heavy an element, second variation can be a third off a self-consistent result.", "The anisotropy is for 0 K, and includes the dipolar energy. We haven't tested the orbital moments against measurements.", "An element's sites are numbered as they come in the structure.", "The remaining notes are on the crystal's structure and ground state.", "r²SCAN can give a metal moments that are too large, or that the real one lacks, and can choose the wrong order."], "values": {"anisotropy_constant_MJ_per_m3": 0.16, "anisotropy_energy_meV_per_magnetic_atom": 0.026, "easy_axis": "c", "hard_axis": "a", "direction_is_clear_of_the_k_point_error": true, "anisotropy_field_T": 1.8, "magnetic_hardness_parameter": 2.04, "bound_on_the_energy_product_kJ_per_m3": 9, "spin_magnetisation_T": 0.22, "orbital_moments_μB": {"spins along c": {"Ti1": -0.008, "Ti2": -0.008, "Ti3": -0.016, "W": -0.015, "Mn1": 0.014, "Mn2": 0.016}, "spins along b": {"Ti1": -0.02, "Ti2": -0.009, "Ti3": -0.01, "W": -0.019, "Mn1": 0.019, "Mn2": 0.014}}}, "structure": {"cell": {"a": 4.226, "b": 12.652, "c": 5.963}, "sites": [["Ti", "2a", 0, 0, 0], ["Ti", "4i", 0, 0.3332, 0], ["Ti", "4j", 0, 0.3321, 0.5], ["W", "2d", 0, 0, 0.5], ["Mn", "4l", 0, 0.5, 0.2547], ["Mn", "8n", 0, 0.1647, 0.252]], "relaxed_in": "r²SCAN", "starting_structure": "a guess, made by putting other elements into another crystal's structure, and relaxing or resizing it with learned potentials"}, "ground_state": {"method": "r²SCAN", "program": "dft", "energy_above_hull_meV_per_atom": null, "magnetic_order": "ferrimagnetic"}, "notes_on_the_results": {"notes": ["Spin–orbit coupling is added to the collinear state by second variation. In r²SCAN the spin moments within atomic spheres are Ti1 −0.55, Ti2 −0.56, Ti3 −0.55, W −0.49, Mn1 1.13, Mn2 1.30 μB. The magnetic atoms are taken to be those of Mn1 and Mn2.", "The easiest direction is c. Spins along b cost 0.0260 meV per magnetic atom more, and along a, the hardest, 0.0317. The barrier between the first two is K = 0.157 MJ/m³, to within about 0.042 from the k-points and how they are summed.", "In meV per magnetic atom, the energy along b less that along c is made of +0.0209 from spin–orbit coupling in second variation with smearing, +0.0049 from removing the smearing and +0.0002 from the dipolar fields between the atoms (without a sample's shape). Half the change in each element's spin–orbit energy is Ti −0.0012, W +0.0288, Mn −0.0080. That splits what two elements cause together equally between them, and would add up to the first part if second order were exact.", "Orbital moments are means over a site's atoms, projected on orthogonalised (Löwdin) atomic orbitals, in second variation, and positive where parallel to the atom's spin.", "The dipolar part is summed over the spin density of the run without spin–orbit coupling. It leaves out each atom's field on itself, taking an atom to be all the points that lie nearest to it. With touching spheres as the atoms, it would be +0.0003 meV per magnetic atom, in place of +0.0002.", "In its projected form, r²SCAN sees the spin density only along the direction that is being tested, so a tilt of the spins away from that direction has no exchange field. Symmetry lets the spins cant when they lie along some of these directions. The projected form leaves out the energy of that canting, which can exceed the whole anisotropy, and reverse its sign.", "The finest k-mesh has 2,400 points. The directions' energies are summed on it by tetrahedra, which have no smearing but converge more slowly with the k-mesh. The density, the spin and orbital moments and the elements' shares have a Gaussian smearing of 0.1 eV. The PAW data and the cutoff, of 528 eV, are the defaults of the DFT code.", "The remaining notes are on the crystal's structure and ground state.", "The energy above the hull isn't given."]}, "run_times": {"this_property": ["r²SCAN single point (12 atoms, 300 k-points, spin-polarised): 68 s on 4 vCPUs (Intel Xeon).", "NumPy and SciPy, dipolar sum over the spin density: 10 s on 4 vCPUs (Intel Xeon).", "r²SCAN single point with force-theorem magnetic anisotropy, continued from the converged state (12 atoms, 300 k-points, 2,400-point k-mesh for the non-self-consistent bands, spin-polarised): 13 min on 4 vCPUs (Intel Xeon).", "Together these used 58 vCPU-minutes."]}}